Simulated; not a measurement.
{"formula": "ScCuGe2", "space_group": "Cmcm", "property": "orbital make-up of the electronic states", "method": {"name": "r²SCAN, with Löwdin's projections of the states", "program": "our DFT code", "known_error": "In our tests on 61 crystals, our DFT code and VASP agreed within 0.05 eV on a centre and 1 point on a share nine times in ten, but another choice of orbitals often changes a share by 10 to 60% of itself, and typically moves a centre by 0.1 eV, or by 0.3 for an early metal's d and 0.7 for a metal's p."}, "notes": ["Our DFT code projects the states on free atoms' orbitals, made orthogonal by Löwdin's method, and our own script averages over energy, so counts and shares are approximate.", "A shell's centre is the mean energy of the middle 80% of its filled states, over all its element's atoms, and its marks are the means around their 10% and 90% points. Its count includes its share of the bonds, so a formally empty shell has one too.", "Energies are from the Fermi level, and states are counted down to −12 eV, or −17 for Sc 3d, Ge 4s and Ge 4p. A shell may have gaps between its marks, so its centre is a mean and needn't be a level. Weight in a distant band can pull a mark far out, and the centre too.", "Densities of states are of both spins, and are converged to about 5%, except beside narrow peaks and in dips. Those at the Fermi level are averaged over about 0.1 eV, so beside a steep edge they take in its tail.", "The rest of the states lies in shells that aren't named, such as most elements' outer s, or in no orbital, as between the atoms. Most metals' empty p shells aren't projected on, so their neighbours' counts and shares take in part of that weight.", "The d shell of Sc is wide enough to take in part of the neighbours' states, so its weight in the filled states and at the Fermi level can be too high."], "structure": {"cell": {"a": 3.785, "b": 17.053, "c": 4.211}, "sites": [["Sc", "4c", 0, 0.0983, 0.25], ["Cu", "4c", 0, 0.3312, 0.25], ["Ge", "4c", 0, 0.4644, 0.25], ["Ge", "4c", 0, 0.7428, 0.25]], "relaxed_in": "r²SCAN", "starting_structure": "a guess, made by putting other elements into a known structure and scaling its cell"}, "values": {"filled_shells": {"Sc 3d": {"electrons_per_atom": 1.9, "centre_eV": -2.2, "lower_mark_eV": -6.8, "upper_mark_eV": -0.3}, "Cu 3d": {"electrons_per_atom": 9.7, "centre_eV": -4.21, "lower_mark_eV": -5.2, "upper_mark_eV": -3.0}, "Ge 4s": {"electrons_per_atom": 1.4, "centre_eV": -9.27, "lower_mark_eV": -12.1, "upper_mark_eV": -2.9}, "Ge 4p": {"electrons_per_atom": 3.1, "centre_eV": -4.01, "lower_mark_eV": -8.5, "upper_mark_eV": -1.2}}, "states_at_the_fermi_level_per_eV_per_atom": 0.31, "mean_states_per_eV_per_atom_in_ranges_from_the_fermi_level": {"−1.5 to 0 eV": 0.35, "−0.3 to 0 eV": 0.32, "0 to 0.3 eV": 0.28, "0 to 1.5 eV": 0.57}, "shares_at_the_fermi_level_percent": {"Sc 3d": 48, "Ge 4p": 29, "Ge 4s": 10, "Cu 3d": 6, "the rest": 7}, "states_at_the_fermi_level_per_eV_per_atom_of_its_element": {"Sc 3d": 0.59, "Cu 3d": 0.069, "Ge 4s": 0.061, "Ge 4p": 0.18}}, "ground_state": {"method": "r²SCAN", "program": "our DFT code", "energy_above_hull_meV_per_atom": 180, "magnetic_order": "none"}, "notes_on_the_results": {"notes": ["Within 1.5 eV of the Fermi level the density of states, per eV and atom and averaged over about 0.1 eV, is highest (0.99) at +1.40 eV. Within 1.5 eV of the Fermi level it is lowest (0.24) at −0.65 eV."]}, "run_times": {"this_property": ["Our DFT code, r²SCAN single point with density of states (8 atoms, 900 k-points, 5,184-point k-mesh for the density of states): 40 s on 16 vCPUs (AMD EPYC)."]}}